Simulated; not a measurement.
{"formula": "Ba3GaO4F", "space_group": "I4/mcm", "property": "effective masses", "method": {"name": "r²SCAN without spin–orbit coupling or phonons, as the bare bands' conductivity masses, averaged over each edge's carriers at 300 K", "program": "The DFT code and BoltzTraP2 26.3.1", "known_error": "We have no test on bands as narrow as its holes', whose masses depend strongly on the functional, and whose real carriers often hop as small polarons, while in our tests the electrons' masses of 12 semiconductors were 8% off HSE06's."}, "notes": ["A carrier's mass is the harmonic mean over directions.", "The distance to the next band is the least at one k-point, among the states within 0.1 eV of the edge.", "Coordinates of k are in the reciprocal axes of the conventional cell.", "The remaining notes are on the crystal's structure and ground state.", "The gap in r²SCAN is typically 20 to 30% too narrow, by our tests."], "values": {"electron_mass_mₑ": 0.9, "electron_masses_by_direction_mₑ": {"in the ab plane": 1.1, "along c": 0.68}, "electron_density_of_states_mass_mₑ": 2.0, "effective_density_of_conduction_states_at_300_K_per_cm3": 7.3e+19, "conduction_bottom_at": "Γ", "distance_to_the_next_conduction_band_eV": 0.23, "hole_mass_mₑ": 4.8, "hole_masses_by_direction_mₑ": {"in the ab plane": 7.1, "along c": 2.9}, "hole_density_of_states_mass_mₑ": 7.1, "effective_density_of_valence_states_at_300_K_per_cm3": 4.8e+20, "valence_top_at": "zone-boundary point k = (0.5, 0.5, 0)", "distance_to_the_next_valence_band_eV": 0.0}, "structure": {"cell": {"a": 7.231, "c": 11.728}, "sites": [["Ba", "4a", 0, 0, 0.25], ["Ba", "8h", 0.1687, 0.6687, 0], ["Ga", "4b", 0, 0.5, 0.25], ["O", "16l", 0.1413, 0.6413, 0.351], ["F", "4c", 0, 0, 0]], "relaxed_in": "r²SCAN", "starting_structure": "a guess, made by putting other elements into another crystal's structure, and relaxing or resizing it with learned potentials"}, "ground_state": {"method": "r²SCAN", "program": "dft", "energy_above_hull_meV_per_atom": 0, "magnetic_order": "none"}, "run_times": {"this_property": ["r²SCAN single point with band energies, 2 runs (18 atoms, 32 k-points): 15 s (bands at 27 k-points) and 25 s (bands at 3 k-points) on 4 vCPUs (AMD EPYC).", "r²SCAN single point with band energies, 4 runs (18 atoms, 32 k-points): from 15 s (bands at 158 k-points) to 30 s (bands at 320 k-points) on 16 vCPUs (AMD EPYC), summing to 95 s.", "BoltzTraP2, band interpolation and Boltzmann transport (18 atoms, 12 bands, 409 irreducible k-points): 12 s on 4 vCPUs (AMD EPYC).", "Together these used 29 vCPU-minutes."]}}